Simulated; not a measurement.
{"series": "Diffusion of O along the Σ5 (001) twist boundary of metals", "what_changes": "the host", "about": "These values are gathered from the members' own records, and the series may have further members that aren't given here. A pair of members is compared in the methods that have both. The methods disagree on it if two put it in opposite orders, each by more than any stated margin, and it's otherwise too close to tell if one is within that margin. Signs are counted likewise. A percentage is null where the mean size is within the margin. Agreement between methods doesn't show that they're right.", "quantities": [{"quantity": "activation energy in the easiest direction, in eV", "methods_and_checks": ["r²SCAN forms and saddles in the DFT code, from a learned potential's search, with the other methods as single points on those structures, scaled to their own lattices. They're at 0 K, with one defect in a small periodic cell. Each activation energy counts from the lowest state in its own cell, so a boundary that binds the mover can have a higher one than the crystal and still carry more. H, B, C, N and O were made to travel only as interstitials. This sort missed its lab check, of activation energies in metals. Differences between guests in one metal were off by 0.41 eV, or 148% of their measured size. Differences between metals' self-diffusion were off by 0.50 eV, or 54% of their measured size. Most guests' measurements are of the triple product, which includes segregation, and were compared with the route's top over the guest in the perfect crystal. The median of three of our higher-energy boundaries stood for a polycrystal. Each was taken in its easiest direction, though a real polycrystal needs the harder ones too."], "members": [{"member": "Al (fcc)", "r²SCAN": 0.73, "PBEsol": 0.66, "RPBE": 0.62}, {"member": "Cu (fcc)", "r²SCAN": 0.24, "PBEsol": 0.25, "RPBE": 0.21}, {"member": "Mo (bcc)", "r²SCAN": 1.06, "PBEsol": 1.02, "RPBE": 0.88}, {"member": "Rh (fcc)", "r²SCAN": 1.21, "PBEsol": 1.24, "RPBE": 1.03}, {"member": "W (bcc)", "r²SCAN": 1.02, "PBEsol": 1.01, "RPBE": 0.86}, {"member": "Ir (fcc)", "r²SCAN": 1.7, "PBEsol": 1.63, "RPBE": 1.56}, {"member": "Au (fcc)", "note": "For O on a site, at the boundary: in its lowest form the two sides have sheared by 0.4 Å, which one defect couldn't do to a wide boundary, so its energy depends on the cell's coverage.", "r²SCAN": 0.45, "PBEsol": 0.45, "RPBE": 0.4}], "agreement": {"margin": 0.05, "all methods": {"on_each_member's_sign": {"agree": 7, "disagree": 0}, "on_each_pair's_order": {"agree": 20, "disagree": 0, "too_close_to_tell": 1}}, "PBEsol against r²SCAN": {"on_each_member's_sign": {"agree": 7, "disagree": 0}, "on_each_pair's_order": {"agree": 20, "disagree": 0, "too_close_to_tell": 1}, "mean_difference": -0.0214, "mean_absolute_difference_as_percent_of_the_mean_size": 3.6, "mean_absolute_difference_in_changes_between_members_as_percent_of_their_mean_size": 8.0}, "RPBE against r²SCAN": {"on_each_member's_sign": {"agree": 7, "disagree": 0}, "on_each_pair's_order": {"agree": 20, "disagree": 0, "too_close_to_tell": 1}, "mean_difference": -0.121, "mean_absolute_difference_as_percent_of_the_mean_size": 13.3, "mean_absolute_difference_in_changes_between_members_as_percent_of_their_mean_size": 12.2}}}, {"quantity": "segregation energy of the lowest state, in eV (negative where it's bound)", "methods_and_checks": ["r²SCAN forms and saddles in the DFT code, from a learned potential's search, with the other methods as single points on those structures, scaled to their own lattices. They're at 0 K, with one defect in a small periodic cell. Each activation energy counts from the lowest state in its own cell, so a boundary that binds the mover can have a higher one than the crystal and still carry more. H, B, C, N and O were made to travel only as interstitials. This sort missed its lab check, of activation energies in metals. Differences between guests in one metal were off by 0.41 eV, or 148% of their measured size. Differences between metals' self-diffusion were off by 0.50 eV, or 54% of their measured size. Most guests' measurements are of the triple product, which includes segregation, and were compared with the route's top over the guest in the perfect crystal. The median of three of our higher-energy boundaries stood for a polycrystal. Each was taken in its easiest direction, though a real polycrystal needs the harder ones too."], "members": [{"member": "Al (fcc)", "r²SCAN": -0.19, "PBEsol": -0.14, "RPBE": -0.14}, {"member": "Cu (fcc)", "r²SCAN": -0.85, "PBEsol": -0.89, "RPBE": -0.72}, {"member": "Mo (bcc)", "note": "For O as an interstitial, in the perfect crystal: its path is nearly flat, and in r²SCAN, PBEsol and RPBE the point that the search took for its top lies under its lowest form, so the energies count from that point, and the barrier is the size of their difference.", "r²SCAN": -2.7, "PBEsol": -2.58, "RPBE": -2.39}, {"member": "Rh (fcc)", "r²SCAN": -1.34, "PBEsol": -1.49, "RPBE": -1.27}, {"member": "W (bcc)", "r²SCAN": -3.32, "PBEsol": -3.1, "RPBE": -2.9}, {"member": "Ir (fcc)", "r²SCAN": -1.39, "PBEsol": -1.53, "RPBE": -1.32}, {"member": "Au (fcc)", "note": "For O on a site, at the boundary: in its lowest form the two sides have sheared by 0.4 Å, which one defect couldn't do to a wide boundary, so its energy depends on the cell's coverage.", "r²SCAN": -0.57, "PBEsol": -0.73, "RPBE": -0.46}], "agreement": {"margin": 0.05, "all methods": {"on_each_member's_sign": {"agree": 7, "disagree": 0}, "on_each_pair's_order": {"agree": 20, "disagree": 0, "too_close_to_tell": 1}}, "PBEsol against r²SCAN": {"on_each_member's_sign": {"agree": 7, "disagree": 0}, "on_each_pair's_order": {"agree": 20, "disagree": 0, "too_close_to_tell": 1}, "mean_difference": -0.0143, "mean_absolute_difference_as_percent_of_the_mean_size": 8.5, "mean_absolute_difference_in_changes_between_members_as_percent_of_their_mean_size": 13.2}, "RPBE against r²SCAN": {"on_each_member's_sign": {"agree": 7, "disagree": 0}, "on_each_pair's_order": {"agree": 20, "disagree": 0, "too_close_to_tell": 1}, "mean_difference": 0.166, "mean_absolute_difference_as_percent_of_the_mean_size": 11.2, "mean_absolute_difference_in_changes_between_members_as_percent_of_their_mean_size": 11.6}}}, {"quantity": "activation energy in the easiest direction less the perfect crystal's, in eV", "methods_and_checks": ["r²SCAN forms and saddles in the DFT code, from a learned potential's search, with the other methods as single points on those structures, scaled to their own lattices. They're at 0 K, with one defect in a small periodic cell. Each activation energy counts from the lowest state in its own cell, so a boundary that binds the mover can have a higher one than the crystal and still carry more. H, B, C, N and O were made to travel only as interstitials. This sort missed its lab check, of activation energies in metals. Differences between guests in one metal were off by 0.41 eV, or 148% of their measured size. Differences between metals' self-diffusion were off by 0.50 eV, or 54% of their measured size. Most guests' measurements are of the triple product, which includes segregation, and were compared with the route's top over the guest in the perfect crystal. The median of three of our higher-energy boundaries stood for a polycrystal. Each was taken in its easiest direction, though a real polycrystal needs the harder ones too."], "members": [{"member": "Al (fcc)", "r²SCAN": -0.51, "PBEsol": -0.38, "RPBE": -0.39}, {"member": "Cu (fcc)", "r²SCAN": -0.35, "PBEsol": -0.33, "RPBE": -0.25}, {"member": "Mo (bcc)", "note": "For O as an interstitial, in the perfect crystal: its path is nearly flat, and in r²SCAN, PBEsol and RPBE the point that the search took for its top lies under its lowest form, so the energies count from that point, and the barrier is the size of their difference.", "r²SCAN": 1.03, "PBEsol": 0.95, "RPBE": 0.78}, {"member": "Rh (fcc)", "r²SCAN": -0.32, "PBEsol": -0.25, "RPBE": -0.3}, {"member": "W (bcc)", "r²SCAN": 0.85, "PBEsol": 0.81, "RPBE": 0.65}, {"member": "Ir (fcc)", "r²SCAN": -1.17, "PBEsol": -1.03, "RPBE": -1.07}, {"member": "Au (fcc)", "note": "For O on a site, at the boundary: in its lowest form the two sides have sheared by 0.4 Å, which one defect couldn't do to a wide boundary, so its energy depends on the cell's coverage.", "r²SCAN": -0.12, "PBEsol": -0.17, "RPBE": -0.17}], "agreement": {"margin": 0.05, "all methods": {"on_each_member's_sign": {"agree": 7, "disagree": 0}, "on_each_pair's_order": {"agree": 19, "disagree": 0, "too_close_to_tell": 2}}, "PBEsol against r²SCAN": {"on_each_member's_sign": {"agree": 7, "disagree": 0}, "on_each_pair's_order": {"agree": 19, "disagree": 0, "too_close_to_tell": 2}, "mean_difference": 0.0271, "mean_absolute_difference_as_percent_of_the_mean_size": 12.2, "mean_absolute_difference_in_changes_between_members_as_percent_of_their_mean_size": 11.8}, "RPBE against r²SCAN": {"on_each_member's_sign": {"agree": 7, "disagree": 0}, "on_each_pair's_order": {"agree": 20, "disagree": 0, "too_close_to_tell": 1}, "mean_difference": -0.0229, "mean_absolute_difference_as_percent_of_the_mean_size": 19.3, "mean_absolute_difference_in_changes_between_members_as_percent_of_their_mean_size": 19.5}}}, {"quantity": "activation energy of that mover's dilute flux in the easiest direction less the perfect crystal's, in eV (with the segregation energy counted)", "methods_and_checks": ["r²SCAN forms and saddles in the DFT code, from a learned potential's search, with the other methods as single points on those structures, scaled to their own lattices. They're at 0 K, with one defect in a small periodic cell. Each activation energy counts from the lowest state in its own cell, so a boundary that binds the mover can have a higher one than the crystal and still carry more. H, B, C, N and O were made to travel only as interstitials. This sort missed its lab check, of activation energies in metals. Differences between guests in one metal were off by 0.41 eV, or 148% of their measured size. Differences between metals' self-diffusion were off by 0.50 eV, or 54% of their measured size. Most guests' measurements are of the triple product, which includes segregation, and were compared with the route's top over the guest in the perfect crystal. The median of three of our higher-energy boundaries stood for a polycrystal. Each was taken in its easiest direction, though a real polycrystal needs the harder ones too."], "members": [{"member": "Al (fcc)", "r²SCAN": -0.7, "PBEsol": -0.52, "RPBE": -0.53}, {"member": "Cu (fcc)", "r²SCAN": -1.2, "PBEsol": -1.21, "RPBE": -0.97}, {"member": "Mo (bcc)", "note": "For O as an interstitial, in the perfect crystal: its path is nearly flat, and in r²SCAN, PBEsol and RPBE the point that the search took for its top lies under its lowest form, so the energies count from that point, and the barrier is the size of their difference.", "r²SCAN": -1.67, "PBEsol": -1.63, "RPBE": -1.61}, {"member": "Rh (fcc)", "r²SCAN": -1.66, "PBEsol": -1.73, "RPBE": -1.57}, {"member": "W (bcc)", "r²SCAN": -2.47, "PBEsol": -2.3, "RPBE": -2.24}, {"member": "Ir (fcc)", "r²SCAN": -2.56, "PBEsol": -2.55, "RPBE": -2.39}, {"member": "Au (fcc)", "note": "For O on a site, at the boundary: in its lowest form the two sides have sheared by 0.4 Å, which one defect couldn't do to a wide boundary, so its energy depends on the cell's coverage.", "r²SCAN": -0.69, "PBEsol": -0.9, "RPBE": -0.63}], "agreement": {"margin": 0.05, "all methods": {"on_each_member's_sign": {"agree": 7, "disagree": 0}, "on_each_pair's_order": {"agree": 19, "disagree": 0, "too_close_to_tell": 2}}, "PBEsol against r²SCAN": {"on_each_member's_sign": {"agree": 7, "disagree": 0}, "on_each_pair's_order": {"agree": 19, "disagree": 0, "too_close_to_tell": 2}, "mean_difference": 0.0157, "mean_absolute_difference_as_percent_of_the_mean_size": 6.3, "mean_absolute_difference_in_changes_between_members_as_percent_of_their_mean_size": 17.7}, "RPBE against r²SCAN": {"on_each_member's_sign": {"agree": 7, "disagree": 0}, "on_each_pair's_order": {"agree": 19, "disagree": 0, "too_close_to_tell": 2}, "mean_difference": 0.144, "mean_absolute_difference_as_percent_of_the_mean_size": 9.2, "mean_absolute_difference_in_changes_between_members_as_percent_of_their_mean_size": 9.7}}}]}